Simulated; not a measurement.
{"material": "Pnma SrV₂O₆(101) on Pm-3m LaAlO₃(110)", "family": "junctions of semiconductors and insulators", "design": {"substrate": "LaAlO3 Pm-3m", "film": "SrV2O6", "fit": 1}, "method": "One abrupt interface between two stoichiometric slabs in vacuum, at 0 K, with the film strained to the substrate. Indices are on the axes of each space group's standard setting. Each crystal was relaxed beforehand in r²SCAN+rVV10 in VASP. The learned potential PET-MAD ranked its faces and endings, and with D3 chose the arrangement, and but for magnetic metals and some other magnets set the film's thinning and inner displacements and each slab's far face, which DFT holds as they are. r²SCAN+rVV10 in our DFT code (PAW, 480 eV, dipole correction) relaxed up to 6 Å on each side of the interface, and the same atoms of each slab alone, for up to three pairs of endings. The values are those of the pair with the highest work of separation less the cost of its two cuts, which is the potential's less what the bare slabs gain in DFT. Band edges are those of the unstrained bulk crystals in HSE06, plus any spin–orbit shift from r²SCAN in VASP, lined up by the atoms' potentials in each slab's middle, and followed to the interface along any field there.", "check_against_measurements": {"summary": "The valence offsets were compared with published measurements on 103 pairs, whatever face was measured, and the conduction offsets on 40, many of them derived from measured gaps. They were 0.91 and 0.93 eV off (root mean square). Half of the valence offsets were within 0.38 eV, but 19 missed by over 1 eV, and the worst by 3.9 eV. Sorted afterwards, those with a face that is said to be made neutral by a partly filled plane, or with a warning of a field, did no better than predicting no change, and those with a gap of over 6 eV were about 1.2 eV off. The work and the dipole are unchecked. About a fifth of the library was added after this comparison: most of its magnets, ordered alloys and semimetals, every crystal of over 24 atoms, and those with Pr, Nd or a noble gas.", "properties": {"valence offset": {"bar": "missed, with a mean error in a change of 0.92 eV, against a bar of 0.35 and 1.76 for predicting no change", "least_change_taken_as_resolved": "0.95 eV"}, "conduction offset": {"bar": "missed, with a mean error in a change of 0.70 eV, against a bar of 0.35 and 1.42 for predicting no change", "least_change_taken_as_resolved": "0.95 eV"}}}, "warnings": ["Only those faces of SrV₂O₆ that have small cells were tried, so it may have one of lower energy.", "Nothing tests how far the two crystals would react in time, or whether this interface could be grown. Other faces, endings or oxygen contents can give very different values."], "caution": "Some of these results are doubtful; see the notes after them.", "substrate": {"formula": "LaAlO3", "space_group": "Pm-3m", "lattice_lengths_A": [3.775, 3.775, 3.775], "face": "(110)", "cells_in_the_ending": 1, "outer_planes_before_relaxing": "O, LaAlO at 1.3 Å, O₂ at 2.7 Å (the cut goes through a plane of O₂, and leaves it partly filled, with O)", "on_the_relaxed_bare_face": "each element's outermost atom lies at a depth of 0.0 Å for O, 0.9 Å for La and 1.1 Å for Al", "hse06_gap_eV": 4.87, "r2scan_rvv10_gap_without_spin_orbit_coupling_eV": 4.0, "spin_orbit_coupling_included": true, "bare_ionisation_energy_eV": 7.39, "bare_electron_affinity_eV": 2.52}, "film": {"formula": "SrV2O6", "space_group": "Pnma", "lattice_lengths_A": [9.663, 3.646, 12.536], "face": "(101)", "cells_in_the_ending": 1, "outer_planes_before_relaxing": "SrO, O at 0.7 Å, O at 1.0 Å, V at 1.4 Å (the cut goes through a plane of Sr₂O₂, and leaves it partly filled, with SrO)", "on_the_relaxed_bare_face": "each element's outermost atom lies at a depth of 0.0 Å for O, 0.8 Å for Sr and 1.1 Å for V", "note": "The lattice lengths are the unstrained crystal's, and the bare levels the strained film's.", "hse06_gap_eV": 4.21, "r2scan_rvv10_gap_without_spin_orbit_coupling_eV": 2.97, "spin_orbit_coupling_included": true, "bare_ionisation_energy_eV": 7.72, "bare_electron_affinity_eV": 3.51}, "fit": "1 cell of SrV₂O₆(101) on 3 of LaAlO₃(110), with [010] along [001], in 60.5 Å² and 213 atoms; the film is strained by +3.5% and +1.2% in the plane and −1.5% along its normal", "values": {"valence_offset_eV": -0.58, "conduction_offset_eV": -1.24, "work_of_separation_J_per_m2": 1.03, "shortest_distance_across_A": 2.42, "interface_dipole_eV": -0.26, "alignment": "staggered (type II), with the lower conduction edge in SrV₂O₆ and the higher valence edge in LaAlO₃"}, "standard_errors": {}, "definitions": {"valence_offset_eV": "The film's valence edge less the substrate's.", "conduction_offset_eV": "The film's conduction edge less the substrate's.", "work_of_separation_J_per_m2": "The energy to part the interface into two relaxed slabs, with the film still strained.", "shortest_distance_across_A": "The shortest distance between an atom of the substrate and one of the film.", "interface_dipole_eV": "How far joining raises the film's levels against the substrate's, from where a common vacuum level puts them."}, "search": ["the learned potential PET-MAD, with D3's dispersion, relaxed 32 placings, and has a work of separation of 1.19 J/m² for this one", "LaAlO₃ ends, before relaxing and in one cell of its face, in O, LaAlO at 1.3 Å, O₂ at 2.7 Å (the cut goes through a plane of O₂, and leaves it partly filled, with O)", "SrV₂O₆ ends, before relaxing and in one cell of its face, in SrO, O at 0.7 Å, O at 1.0 Å, V at 1.4 Å (the cut goes through a plane of Sr₂O₂, and leaves it partly filled, with SrO)"], "other_endings": [], "bonding": "shortest distance across 2.42 Å (O–La, the film's atom first); contacts within 1.17 times their covalent radii and 0.7 Å of both atoms' shortest: O–La 3.3 per nm² at 2.42–2.52 Å, Sr–O 6.6 per nm² at 2.54–2.85 Å", "structure": {"cell_A": [[3.775, 0.0, 0.0], [0.0, 16.015, 0.0], [0.0, 0.0, 56.0]], "symbols": "O La Al O O O La Al O O O La Al O O O La Al O O O La Al O O O La Al O O O La Al O O O La Al O O O La Al O O O La Al O O O La Al O O O La Al O O O La Al O O O La Al O O O La Al O O O La Al O O O La Al O O O La Al O O O La Al O O O La Al O O O La Al O O Sr O O O V O O O Sr O V V O V O O O O O O O O V O V V O Sr O O O V O O Sr O O Sr O O V O O O Sr O V V O V O O O O O O O O V O V V O Sr O O O V O O Sr O O Sr O O V O O O Sr O V V O V O O O O O O O O V O V V O Sr O O O V O O O Sr", "substrate_atoms": 105, "positions_from_the_learned_potential_A": [[1.89, 4.32, 7.25], [0.0, 5.28, 8.21], [1.89, 2.82, 8.32], [0.0, 2.53, 8.15], [1.89, 1.28, 9.46], [1.89, 3.9, 9.78], [3.77, 2.65, 10.96], [1.89, 5.34, 10.93], [0.0, 5.36, 10.93], [1.89, 4.06, 12.34], [1.89, 1.38, 12.23], [0.0, 0.0, 13.61], [1.89, 2.67, 13.61], [0.0, 2.67, 13.61], [1.89, 1.33, 14.94], [1.89, 4.0, 14.94], [0.0, 2.67, 16.28], [1.89, 0.0, 16.28], [0.0, 0.0, 16.28], [1.89, 4.0, 17.61], [1.89, 1.33, 17.61], [0.0, 0.0, 18.95], [1.89, 2.67, 18.95], [0.0, 2.67, 18.95], [1.89, 1.4, 20.34], [1.89, 4.08, 20.2], [3.77, 2.55, 21.6], [1.89, 15.99, 21.67], [3.77, 0.02, 21.53], [1.89, 3.89, 22.78], [1.89, 1.22, 23.09], [3.77, 15.89, 24.85], [1.89, 2.73, 24.15], [3.77, 2.5, 24.38], [1.89, 4.02, 25.4], [1.89, 9.66, 7.25], [0.0, 10.61, 8.21], [1.89, 8.16, 8.32], [0.0, 7.87, 8.15], [1.89, 6.62, 9.46], [1.89, 9.23, 9.78], [3.77, 7.99, 10.96], [1.89, 10.68, 10.93], [0.0, 10.7, 10.93], [1.89, 9.4, 12.34], [1.89, 6.72, 12.23], [0.0, 5.34, 13.61], [1.89, 8.01, 13.61], [0.0, 8.01, 13.61], [1.89, 6.67, 14.94], [1.89, 9.34, 14.94], [0.0, 8.01, 16.28], [1.89, 5.34, 16.28], [0.0, 5.34, 16.28], [1.89, 9.34, 17.61], [1.89, 6.67, 17.61], [0.0, 5.34, 18.95], [1.89, 8.01, 18.95], [0.0, 8.01, 18.95], [1.89, 6.73, 20.34], [1.89, 9.41, 20.2], [3.77, 8.04, 21.59], [1.89, 5.32, 21.59], [3.77, 5.38, 21.61], [1.89, 9.22, 22.75], [1.89, 6.56, 23.18], [3.77, 5.31, 24.22], [1.89, 8.19, 24.21], [0.0, 7.97, 24.22], [1.89, 9.67, 25.32], [1.89, 15.0, 7.25], [0.0, 15.95, 8.21], [1.89, 13.5, 8.32], [0.0, 13.21, 8.15], [1.89, 11.96, 9.46], [1.89, 14.57, 9.78], [3.77, 13.32, 10.96], [1.89, 0.0, 10.93], [0.0, 0.02, 10.93], [1.89, 14.74, 12.34], [1.89, 12.06, 12.23], [0.0, 10.68, 13.61], [1.89, 13.35, 13.61], [0.0, 13.35, 13.61], [1.89, 12.01, 14.94], [1.89, 14.68, 14.94], [0.0, 13.35, 16.28], [1.89, 10.68, 16.28], [0.0, 10.68, 16.28], [1.89, 14.68, 17.61], [1.89, 12.01, 17.61], [0.0, 10.68, 18.95], [1.89, 13.35, 18.95], [0.0, 13.35, 18.95], [1.89, 12.05, 20.32], [1.89, 14.74, 20.2], [3.77, 13.36, 21.59], [1.89, 10.69, 21.62], [0.0, 10.69, 21.6], [1.89, 14.51, 22.74], [1.89, 11.9, 23.11], [0.0, 10.64, 24.38], [1.89, 13.45, 24.17], [0.0, 13.18, 24.33], [1.89, 14.79, 25.38], [1.89, 13.75, 47.93], [1.9, 11.07, 48.75], [1.9, 8.38, 48.27], [1.9, 0.1, 48.05], [1.9, 9.91, 47.61], [0.01, 12.68, 47.12], [1.9, 2.66, 47.07], [0.01, 9.93, 47.04], [0.01, 7.14, 46.91], [1.9, 5.37, 46.93], [1.9, 0.48, 46.43], [1.9, 3.93, 46.06], [0.01, 0.85, 46.1], [0.02, 11.56, 45.88], [1.89, 11.14, 45.93], [1.9, 8.45, 45.57], [1.9, 14.93, 45.8], [0.01, 3.85, 45.54], [1.9, 1.5, 44.64], [0.01, 12.51, 44.52], [0.01, 6.48, 44.52], [0.01, 9.85, 44.19], [1.9, 9.29, 44.14], [1.9, 4.5, 44.1], [0.03, 1.34, 44.17], [0.01, 4.98, 43.93], [0.01, 15.91, 43.4], [1.9, 13.97, 43.24], [1.9, 11.04, 43.13], [0.01, 2.51, 42.98], [1.9, 8.22, 42.9], [0.01, 11.13, 42.61], [0.01, 5.15, 42.25], [0.01, 12.71, 41.97], [1.9, 3.56, 41.45], [0.01, 10.21, 41.3], [1.9, 0.94, 41.39], [0.01, 7.59, 41.22], [1.9, 14.46, 40.71], [1.9, 6.0, 40.43], [1.9, 0.01, 40.07], [0.01, 2.93, 39.78], [1.9, 8.63, 39.69], [0.01, 0.1, 39.55], [0.01, 13.19, 39.44], [1.9, 11.25, 39.28], [1.9, 6.24, 38.75], [1.9, 9.81, 38.51], [0.01, 6.74, 38.59], [0.01, 1.84, 38.55], [1.9, 1.32, 38.55], [1.9, 14.52, 38.09], [1.9, 4.81, 38.04], [0.01, 9.65, 37.98], [1.9, 7.46, 37.16], [0.01, 12.31, 37.11], [0.01, 2.6, 37.06], [0.01, 15.79, 36.6], [1.9, 15.27, 36.59], [1.9, 10.37, 36.55], [0.01, 7.31, 36.64], [0.01, 10.87, 36.39], [0.01, 5.87, 35.86], [1.9, 3.93, 35.7], [1.9, 1.0, 35.6], [0.01, 8.48, 35.45], [1.9, 14.19, 35.36], [0.01, 1.09, 35.08], [0.01, 11.12, 34.72], [0.01, 2.66, 34.44], [1.9, 9.53, 33.92], [0.01, 0.16, 33.76], [1.9, 6.91, 33.85], [0.01, 13.55, 33.69], [1.9, 4.41, 33.17], [1.9, 11.97, 32.89], [1.9, 5.98, 32.53], [0.01, 8.9, 32.25], [1.9, 14.6, 32.16], [0.01, 6.07, 32.01], [0.01, 3.14, 31.91], [1.91, 1.33, 31.78], [1.9, 12.04, 31.2], [1.93, 15.86, 31.06], [0.01, 12.54, 30.95], [0.01, 7.8, 31.04], [1.9, 7.27, 30.98], [1.89, 4.56, 30.7], [1.9, 10.51, 30.69], [0.01, 15.73, 30.56], [1.89, 13.02, 29.48], [0.04, 2.15, 29.3], [0.01, 8.61, 29.56], [0.0, 5.95, 29.29], [1.91, 5.48, 29.32], [1.9, 0.21, 29.09], [0.01, 13.01, 28.99], [0.12, 0.6, 28.77], [0.01, 11.67, 27.95], [1.89, 9.93, 28.23], [1.89, 7.16, 28.16], [0.01, 14.38, 28.12], [1.89, 4.34, 28.15], [0.0, 7.22, 27.7], [0.06, 0.88, 27.07], [0.0, 8.71, 27.0], [0.0, 6.09, 26.48], [3.77, 3.36, 26.99]], "relaxed_positions_A": [[1.89, 4.32, 7.25], [0.0, 5.28, 8.21], [1.89, 2.82, 8.32], [0.0, 2.53, 8.15], [1.89, 1.28, 9.46], [1.89, 3.9, 9.78], [3.77, 2.65, 10.96], [1.89, 5.34, 10.93], [0.0, 5.36, 10.93], [1.89, 4.06, 12.34], [1.89, 1.38, 12.23], [0.0, 0.0, 13.61], [1.89, 2.67, 13.61], [0.0, 2.67, 13.61], [1.89, 1.33, 14.94], [1.89, 4.0, 14.94], [0.0, 2.67, 16.28], [1.89, 0.0, 16.28], [0.0, 0.0, 16.28], [1.89, 4.0, 17.61], [1.89, 1.33, 17.61], [0.0, 0.0, 18.95], [1.89, 2.67, 18.95], [0.0, 2.67, 18.95], [1.89, 1.4, 20.36], [1.89, 4.07, 20.22], [3.77, 2.56, 21.61], [1.89, 16.0, 21.68], [3.78, 0.02, 21.58], [1.89, 3.91, 22.82], [1.89, 1.23, 23.12], [3.78, 15.89, 24.79], [1.89, 2.74, 24.17], [3.78, 2.51, 24.41], [1.89, 4.02, 25.44], [1.89, 9.66, 7.25], [0.0, 10.61, 8.21], [1.89, 8.16, 8.32], [0.0, 7.87, 8.15], [1.89, 6.62, 9.46], [1.89, 9.23, 9.78], [3.77, 7.99, 10.96], [1.89, 10.68, 10.93], [0.0, 10.7, 10.93], [1.89, 9.4, 12.34], [1.89, 6.72, 12.23], [0.0, 5.34, 13.61], [1.89, 8.01, 13.61], [0.0, 8.01, 13.61], [1.89, 6.67, 14.94], [1.89, 9.34, 14.94], [0.0, 8.01, 16.28], [1.89, 5.34, 16.28], [0.0, 5.34, 16.28], [1.89, 9.34, 17.61], [1.89, 6.67, 17.61], [0.0, 5.34, 18.95], [1.89, 8.01, 18.95], [0.0, 8.01, 18.95], [1.89, 6.73, 20.36], [1.89, 9.4, 20.22], [3.77, 8.03, 21.6], [1.89, 5.33, 21.6], [3.78, 5.38, 21.64], [1.89, 9.24, 22.78], [1.89, 6.57, 23.19], [3.78, 5.33, 24.24], [1.89, 8.21, 24.24], [0.0, 7.96, 24.27], [1.89, 9.7, 25.36], [1.89, 15.0, 7.25], [0.0, 15.95, 8.21], [1.89, 13.5, 8.32], [0.0, 13.21, 8.15], [1.89, 11.96, 9.46], [1.89, 14.57, 9.78], [3.77, 13.32, 10.96], [1.89, 0.0, 10.93], [0.0, 0.02, 10.93], [1.89, 14.74, 12.34], [1.89, 12.06, 12.23], [0.0, 10.68, 13.61], [1.89, 13.35, 13.61], [0.0, 13.35, 13.61], [1.89, 12.01, 14.94], [1.89, 14.68, 14.94], [0.0, 13.35, 16.28], [1.89, 10.68, 16.28], [0.0, 10.68, 16.28], [1.89, 14.68, 17.61], [1.89, 12.01, 17.61], [0.0, 10.68, 18.95], [1.89, 13.35, 18.95], [0.0, 13.35, 18.95], [1.89, 12.06, 20.34], [1.89, 14.74, 20.22], [3.77, 13.37, 21.6], [1.89, 10.7, 21.63], [0.0, 10.7, 21.63], [1.89, 14.53, 22.78], [1.89, 11.92, 23.12], [0.0, 10.66, 24.35], [1.89, 13.46, 24.2], [0.0, 13.19, 24.37], [1.89, 14.82, 25.39], [1.89, 13.72, 47.98], [1.9, 11.03, 48.79], [1.89, 8.35, 48.32], [1.9, 0.07, 48.1], [1.89, 9.88, 47.65], [0.0, 12.65, 47.16], [1.89, 2.63, 47.12], [0.01, 9.9, 47.09], [0.01, 7.11, 46.95], [1.9, 5.34, 46.98], [1.9, 0.45, 46.48], [1.9, 3.9, 46.11], [0.01, 0.82, 46.15], [0.01, 11.53, 45.93], [1.89, 11.11, 45.97], [1.89, 8.42, 45.61], [1.9, 14.9, 45.84], [0.01, 3.82, 45.58], [1.89, 1.47, 44.68], [0.0, 12.48, 44.56], [0.01, 6.45, 44.56], [0.01, 9.82, 44.23], [1.9, 9.26, 44.18], [1.89, 4.47, 44.15], [0.02, 1.31, 44.22], [0.01, 4.95, 43.98], [0.01, 15.88, 43.44], [1.9, 13.94, 43.28], [1.9, 11.01, 43.18], [0.01, 2.48, 43.03], [1.9, 8.19, 42.94], [0.01, 11.1, 42.66], [0.01, 5.12, 42.3], [0.01, 12.68, 42.02], [1.89, 3.53, 41.5], [0.01, 10.18, 41.34], [1.9, 0.91, 41.43], [0.01, 7.56, 41.27], [1.9, 14.43, 40.75], [1.9, 5.97, 40.47], [1.9, -0.02, 40.11], [0.01, 2.9, 39.83], [1.89, 8.6, 39.74], [0.01, 0.07, 39.59], [0.01, 13.16, 39.49], [1.9, 11.22, 39.33], [1.9, 6.21, 38.8], [1.9, 9.78, 38.55], [0.01, 6.71, 38.64], [0.01, 1.81, 38.6], [1.9, 1.29, 38.59], [1.9, 14.49, 38.13], [1.89, 4.78, 38.08], [0.01, 9.62, 38.03], [1.9, 7.43, 37.2], [0.01, 12.28, 37.15], [0.01, 2.56, 37.1], [0.01, 15.76, 36.64], [1.9, 15.24, 36.63], [1.89, 10.34, 36.6], [0.01, 7.28, 36.68], [0.01, 10.84, 36.43], [0.01, 5.84, 35.91], [1.9, 3.9, 35.74], [1.9, 0.97, 35.64], [0.01, 8.45, 35.49], [1.9, 14.16, 35.4], [0.01, 1.06, 35.12], [0.01, 11.09, 34.76], [0.01, 2.63, 34.48], [1.89, 9.5, 33.96], [0.01, 0.13, 33.8], [1.9, 6.88, 33.89], [0.01, 13.52, 33.73], [1.9, 4.38, 33.21], [1.9, 11.94, 32.93], [1.9, 5.95, 32.58], [0.01, 8.87, 32.29], [1.89, 14.57, 32.2], [0.01, 6.04, 32.06], [0.01, 3.11, 31.95], [1.9, 1.3, 31.82], [1.9, 12.03, 31.24], [1.94, 15.83, 31.09], [0.01, 12.53, 31.02], [0.01, 7.78, 31.07], [1.9, 7.24, 31.02], [1.89, 4.53, 30.75], [1.9, 10.51, 30.7], [0.0, 15.68, 30.6], [1.9, 13.08, 29.58], [0.0, 2.15, 29.34], [0.01, 8.6, 29.61], [0.01, 5.94, 29.35], [1.9, 5.46, 29.37], [1.89, 0.2, 29.13], [0.01, 13.04, 29.06], [-0.01, 0.59, 28.8], [0.01, 11.68, 28.07], [1.89, 9.93, 28.2], [1.89, 7.15, 28.21], [0.01, 14.38, 28.16], [1.9, 4.32, 28.21], [0.01, 7.21, 27.75], [0.0, 0.86, 27.1], [0.01, 8.69, 27.05], [0.01, 6.07, 26.54], [3.78, 3.36, 27.01]], "largest_force_eV_per_A": 0.036}, "notes_on_the_results": {"warnings": ["LaAlO₃'s bare levels, and so the dipole, are those of its partly filled plane, and may be far from a real surface's. So may the line-up, where the crystals hardly bond.", "SrV₂O₆'s bare levels, and so the dipole, are those of its partly filled plane, and may be far from a real surface's. So may the line-up, where the crystals hardly bond."]}, "run_times": ["structure search with the learned potential PET-MAD and D3 (213 atoms): 782 s on 16 vCPUs (AMD EPYC).", "r²SCAN+rVV10 potentials and edges of a bulk crystal in our DFT code, 2 runs (5 to 36 atoms): 4 to 26 s each on 16 vCPUs (AMD EPYC, Intel Xeon).", "HSE06 band edges of a bulk crystal in our DFT code (5 atoms): 5 s on 16 vCPUs (AMD EPYC).", "HSE06 band edges of a bulk crystal in our DFT code (36 atoms): 17 s on 60 vCPUs (AMD EPYC).", "r²SCAN+rVV10 relaxation of a slab in our DFT code, 3 runs (105 to 213 atoms): 70 to 996 s each on 16 vCPUs (AMD EPYC, Intel Xeon).", "r²SCAN+rVV10 single point of a slab in our DFT code, 3 runs (105 to 213 atoms): 109 to 361 s each on 16 vCPUs (Intel Xeon)."]}